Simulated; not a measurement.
{"formula": "Cs4AgSb2Cl12", "space_group": "R-3m", "property": "magnetic ground state among collinear orders", "method": {"name": "r²SCAN+rVV10", "program": "dft", "known_error": "On oxides and halides that come out as metals without a U in our tests, it told rightly whether a magnet has a net moment or is an antiferromagnet in 25 of 44, and gave moments to 32 of 38 that have no magnetic order. Its competing phases and elements may have used any of our builds. Put on one zero, their energies agreed within 0.13 meV per atom in nine of ten, but about one magnetic run in fifty ended in another state."}, "notes": ["The values leave out spin–orbit coupling."], "caution": "Some of these results are doubtful; see the notes after them.", "structure": {"cell": {"a": 7.41, "c": 36.246}, "sites": [["Cs", "6c", 0, 0, 0.1249], ["Cs", "6c", 0, 0, 0.3752], ["Ag", "3a", 0, 0, 0], ["Sb", "6c", 0, 0, 0.2473], ["Cl", "18h", 0.1617, 0.8383, 0.2083], ["Cl", "18h", 0.1647, 0.8353, 0.958]], "relaxed_in": "r²SCAN+rVV10", "starting_structure": "a guess, made by putting other elements into another crystal's structure, and relaxing or resizing it with learned potentials"}, "values": {"magnetic_order": "none", "kind_of_order_is_decided_in_this_method": true, "net_moment_μB_per_formula_unit": 0.0}, "ground_state": {"method": "r²SCAN+rVV10", "program": "dft", "energy_above_hull_meV_per_atom": 0}, "notes_on_the_results": {"notes": ["No lower state came from starting with parallel spins. The first, coarse run had moments, which died in the relaxation.", "The ground state's Fermi level lies about 0.2 eV below a gap of about 2.4 eV, with 1 hole between them for every 19 atoms.", "In our runs, under 1% of the halogen-rich crystals that began from a measured structure were metals without moments. So the real crystal may distort, split its valences or take moments, and have a gap, though HSE06 seldom opened one in such a metal's own structure."]}}